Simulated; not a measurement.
{"formula": "Ba3Pd2Sn7", "space_group": "Cmmm", "property": "orbital make-up of the electronic states", "method": {"name": "r²SCAN, with Löwdin's projections of the states", "program": "our DFT code", "known_error": "In our tests on 61 crystals, our DFT code and VASP agreed within 0.05 eV on a centre and 1 point on a share nine times in ten, but another choice of orbitals often changes a share by 10 to 60% of itself, and typically moves a centre by 0.1 eV, or by 0.3 for an early metal's d and 0.7 for a metal's p."}, "notes": ["Our DFT code projects the states on free atoms' orbitals, made orthogonal by Löwdin's method, and our own script averages over energy, so counts and shares are approximate.", "A shell's centre is the mean energy of the middle 80% of its filled states, over all its element's atoms, and its marks are the means around their 10% and 90% points. Its count includes its share of the bonds, so a formally empty shell has one too.", "Energies are from the Fermi level, and states are counted down to −12 eV, or −17 for Ba 5p, Sn 5s and Sn 5p. A shell may have gaps between its marks, so its centre is a mean and needn't be a level. Weight in a distant band can pull a mark far out, and the centre too.", "Densities of states are of both spins, and are converged to about 5%, except beside narrow peaks and in dips. Those at the Fermi level are averaged over about 0.1 eV, so beside a steep edge they take in its tail.", "The rest of the states lies in shells that aren't named, such as most elements' outer s, or in no orbital, as between the atoms. Most metals' empty p shells aren't projected on, so their neighbours' counts and shares take in part of that weight.", "The empty d shell of Ba is projected on for the shares, and not for the counts.", "The d shell of Ba is wide enough to take in part of the neighbours' states, so its weight at the Fermi level can be too high.", "These states are calculated without spin–orbit coupling, which would split Ba 5p and Sn 5p."], "structure": {"cell": {"a": 4.803, "b": 29.353, "c": 4.923}, "sites": [["Ba", "2a", 0, 0, 0], ["Ba", "4j", 0, 0.3184, 0.5], ["Pd", "4i", 0, 0.1287, 0], ["Sn", "2c", 0.5, 0, 0.5], ["Sn", "4i", 0, 0.2208, 0], ["Sn", "4i", 0, 0.4137, 0], ["Sn", "4j", 0, 0.0859, 0.5]], "relaxed_in": "r²SCAN", "starting_structure": "a guess, made by putting other elements into a known structure and scaling its cell"}, "values": {"filled_shells": {"Ba 5p": {"electrons_per_atom": 6.0, "centre_eV": -13.52, "lower_mark_eV": -13.7, "upper_mark_eV": -12.6}, "Pd 4d": {"electrons_per_atom": 9.4, "centre_eV": -3.21, "lower_mark_eV": -4.3, "upper_mark_eV": -1.9}, "Sn 5s": {"electrons_per_atom": 1.6, "centre_eV": -6.99, "lower_mark_eV": -8.8, "upper_mark_eV": -2.9}, "Sn 5p": {"electrons_per_atom": 2.9, "centre_eV": -2.21, "lower_mark_eV": -6.4, "upper_mark_eV": -0.4}}, "states_at_the_fermi_level_per_eV_per_atom": 0.55, "mean_states_per_eV_per_atom_in_ranges_from_the_fermi_level": {"−1.5 to 0 eV": 0.61, "−0.3 to 0 eV": 0.54, "0 to 0.3 eV": 0.52, "0 to 1.5 eV": 0.38}, "shares_at_the_fermi_level_percent": {"Sn 5p": 59, "Ba 5d": 22, "Pd 4d": 8, "Sn 5s": 7, "the rest": 4}, "states_at_the_fermi_level_per_eV_per_atom_of_its_element": {"Ba 5d": 0.48, "Pd 4d": 0.27, "Sn 5s": 0.067, "Sn 5p": 0.55}}, "ground_state": {"method": "r²SCAN", "program": "our DFT code", "energy_above_hull_meV_per_atom": 88, "magnetic_order": "none"}, "notes_on_the_results": {"notes": ["Within 1.5 eV of the Fermi level the density of states, per eV and atom and averaged over about 0.1 eV, is highest (0.76) at the lower end of that range. Within 1.5 eV of the Fermi level it is lowest (0.26) at +0.70 eV."]}, "run_times": {"this_property": ["Our DFT code, r²SCAN single point with density of states, 2 runs (12 atoms, 448 k-points, 2,548-point k-mesh for the density of states): 70 to 85 s each on 16 vCPUs (AMD EPYC).", "Of these, the runs added for the analysis of the shells (methods run: r²SCAN) used 19 vCPU-minutes.", "Of these, the runs added for the analysis of the Fermi level (methods run: r²SCAN) used 23 vCPU-minutes.", "A calculation may also rest on runs that weren't added for it."]}}